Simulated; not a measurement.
{"formula": "WRh6Sb", "space_group": "P4/mmm", "property": "plasma frequency and Fermi velocity", "method": {"name": "r²SCAN", "program": "The DFT code and BoltzTraP2 26.3.1", "known_error": "In our tests on 28 metals, its plasma frequencies missed the measured ones by 13% in the median and were mostly too high, most of all in the magnets Fe and FeSn, at 1.7 and 2.6 times the measured."}, "notes": ["BoltzTraP2 interpolated the bands from 175 irreducible k-points. The sums over the Fermi surface are at 300 K, without spin–orbit coupling. The plasma frequency is Drude's, unscreened. All electrons are taken to have one mean free path λ, which isn't calculated. Correlations that make electrons heavier are left out."], "values": {"plasma_frequency_eV": 3.57, "rms_fermi_velocity_1e5_m_per_s": 4.01, "resistivity_times_mean_free_path_1e-16_ohm_m2": 16.4, "lowest_plasma_frequency_eV": 3.09, "highest_plasma_frequency_eV": 3.79, "resistivity_times_mean_free_path_along_best_axis_1e-16_ohm_m2": 15.0, "resistivity_times_mean_free_path_along_worst_axis_1e-16_ohm_m2": 20.1}, "structure": {"cell": {"a": 3.869, "c": 7.808}, "sites": [["W", "1a", 0, 0, 0], ["Rh", "1c", 0.5, 0.5, 0], ["Rh", "1d", 0.5, 0.5, 0.5], ["Rh", "4i", 0, 0.5, 0.2359], ["Sb", "1b", 0, 0, 0.5]], "relaxed_in": "r²SCAN", "starting_structure": "a guess, made by putting other elements into another crystal's structure, and relaxing or resizing it with learned potentials"}, "ground_state": {"method": "r²SCAN", "program": "dft", "energy_above_hull_meV_per_atom": 0, "magnetic_order": "none"}, "notes_on_the_results": {"notes": ["The plasma frequency is 3.79 eV in the ab plane and 3.09 along c, with a root mean square of 3.57. On their own k-mesh, these sums have 0.44 states per eV and atom at the Fermi level.", "The resistivity times λ is 15.0 × 10⁻¹⁶ Ω m² in the ab plane and 20.1 along c, with a harmonic mean of 16.4."]}, "run_times": {"this_property": ["r²SCAN single point with band energies, 2 runs (8 atoms, 384 k-points): 16 s (bands at 72 k-points) and 18 s (bands at 175 k-points) on 4 vCPUs (AMD EPYC).", "r²SCAN single point with band energies (8 atoms, 384 k-points, bands at 320 k-points): 12 s on 16 vCPUs (AMD EPYC).", "BoltzTraP2, band interpolation and Boltzmann transport, 2 runs (8 atoms): 3 s (8 bands, 72 irreducible k-points) and 4 s (9 bands, 175 irreducible k-points) on 4 vCPUs (AMD EPYC).", "Together these used 5.9 vCPU-minutes."]}}